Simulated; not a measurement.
{"title": "N dissolved in RuAl, between its sites and at its vacancies", "series": ["Light impurities in RuAl, at Al vacancies", "Light impurities in RuAl, at Ru vacancies", "Light impurities in RuAl, between the sites", "N in intermetallic compounds, at vacancies", "N in intermetallic compounds, between the sites"], "method": "Plane-wave PAW DFT in VASP 6.6.1, in a neutral periodic cell of the ideal crystal, of fixed size, with no spin–orbit coupling. The supercells have no spin, though PBEsol tested the guest's main structures for a moment. The learned potentials PET-MAD-S 1.6 and PET-OMat-S 1.0 proposed structures and shaped the optimiser's steps, and give none of the values. r²SCAN relaxed them with quicker settings: a coarse 2×2×2 k-mesh, a smearing of 0.2 eV, a cutoff of 400 eV, and softer PAW datasets, some with fewer semicore shells. Those also gave the guest's force constants, by central differences with the host held still. Its final energies are single points at 500 eV, with the recommended or harder datasets, on a 5×5×5 mesh in the coarse mesh's density (Harris's energy), extrapolated from a smearing of 0.1 eV to none. For those each structure was given any symmetry that it had within 0.1 Å, and stretched to those datasets' lattice, which was relaxed at 800 eV. r²SCAN+rVV10, PBEsol and RPBE gave single points at those structures on the coarse mesh, stretched to each one's own lattice (for r²SCAN+rVV10 only to first order, by the pressure), and take r²SCAN's correction for the mesh and its force constants. Each relaxed its own gases and elements.", "search": "Each potential relaxed the guest from starts all over the crystal and within 2.8 Å of each vacancy, and shook the lowest forms. Forms with a neighbour of another element in the vacancy, and the guest at that neighbour's site, were also sought. r²SCAN screened the unlike low ones by single points, and relaxed the likeliest. A lower form can be missed, and the guest meets no other defect or guest. Twenty random cases were searched again, harder and from another seed but with the same potentials. They gave no lower interstitial, and one trap that was 0.04 eV lower. ", "definitions": "A solution energy is that of putting one guest atom in the crystal, in the lowest form found, and is positive where that costs energy. It's static unless it has the zero-point energies, of the guest and the gas alone. At a vacancy the guest may take the empty site or lie beside it, and the removed atom joins its own pure element (face-centred cubic Al; hexagonal close-packed Ru), so those energies are lower in a crystal that is poor in that element, and the sites are not for one equilibrium. A binding energy is that gained when an interstitial guest meets a vacancy that is already there. A solubility is the guests per host atom in equilibrium with 1 bar of each named gas, for an ideal gas and guests that don't meet. Above about −2 it only says how far the guest's activity must fall for the solution to be dilute, and any compound that the guest forms with the host would cap it. Values at a temperature count the guest's own harmonic vibrations and its equivalent places, but not the host's vibrations, expansion, melting or changes of phase, which can be worth a decade or two. A relaxation volume is the defect's swelling of the crystal at a fixed shape: the rise in the cell's pressure times its volume, over the bulk modulus for an even scaling of the perfect crystal. A free crystal's can differ much where the crystal is anisotropic or its atoms shift under pressure, and a small one even in sign. The strain energy is roughly what the even swelling would release, and hasn't been taken off.", "known_errors": "We found no sound measurement for this sort of guest and host, so these values are unchecked. In tests, a still finer mesh moved solution and binding energies by up to 0.07 eV (6%) in eight cases, harder datasets at 600 eV by up to 0.04 eV (1%) in six, and a self-consistent density moved five solution energies by up to 0.03 eV (1%). Seventeen metals' vacancies were within 3% of a second program's. The fine mesh's own correction can be 0.6 eV (20 to 60%), so the other methods, which borrow it, aren't wholly independent. The cell's size wasn't tested. Relaxation volumes come from the coarse mesh, and were up to 12% off for five interstitials, and probably about 20% for copper's vacancy, though one doubtful test gave 50%.", "host": {"name": "RuAl", "structure": "CsCl type", "space_group": "Pm-3m (221)", "r²SCAN lattice constants, Å": [2.983, 2.983, 2.983], "r²SCAN bulk modulus, under a uniform stretch with no relaxation, GPa": 222, "supercell": "108 sites, about 13 Å or more from their images", "formation energy, eV per atom": {"r²SCAN": -0.72, "r²SCAN+rVV10": -0.71, "PBEsol": -0.63, "RPBE": -0.64}, "r²SCAN mean Bader charges, e": {"Ru": -2.05, "Al": 2.05}}, "forms": {"as an interstitial": {"solution energy, eV": {"from N₂ gas": {"static": {"r²SCAN": 0.44, "r²SCAN+rVV10": 0.32, "PBEsol": 0.39, "RPBE": 1.01}, "with zero-point energies": {"r²SCAN": 0.48, "r²SCAN+rVV10": 0.36, "PBEsol": 0.42, "RPBE": 1.04}}, "from NH₃, leaving H₂": {"static": {"r²SCAN": 1.44, "r²SCAN+rVV10": 1.32, "PBEsol": 1.62, "RPBE": 1.83}, "with zero-point energies": {"r²SCAN": 1.03, "r²SCAN+rVV10": 0.91, "PBEsol": 1.22, "RPBE": 1.43}}}, "agreement": "r²SCAN, r²SCAN+rVV10, PBEsol and RPBE put the static solution energy from N₂ gas from 0.32 to 1.01 eV, a spread of 157% of r²SCAN's value.", "log₁₀ of the solubility in this form": {"under N₂": {"100 °C": {"r²SCAN": -10.5, "r²SCAN+rVV10": -8.9, "PBEsol": -9.8, "RPBE": -18.2}, "400 °C": {"r²SCAN": -7.8, "r²SCAN+rVV10": -6.9, "PBEsol": -7.4, "RPBE": -12.0}, "800 °C": {"r²SCAN": -6.5, "r²SCAN+rVV10": -5.9, "PBEsol": -6.2, "RPBE": -9.1}}, "under NH₃ and H₂": {"100 °C": {"r²SCAN": -13.8, "r²SCAN+rVV10": -12.2, "PBEsol": -16.3, "RPBE": -19.2}, "400 °C": {"r²SCAN": -7.0, "r²SCAN+rVV10": -6.2, "PBEsol": -8.5, "RPBE": -10.1}, "800 °C": {"r²SCAN": -3.7, "r²SCAN+rVV10": -3.2, "PBEsol": -4.6, "RPBE": -5.6}}}, "r²SCAN's lowest form": {"form": "The guest lies 1.49 Å from the nearest site, which is one of Al.", "guest's nearest atoms' distances, Å": {"Al": [1.83, 1.83], "Ru": [2.1, 2.1, 2.1, 2.1]}, "guest's Bader charge, e": -1.69, "guest's Bader volume, Å³": 9.3, "quanta of the guest's vibrations, meV": [62, 62, 94], "relaxation volume, Å³": 7.2, "strain energy of the fixed cell, eV": 0.02, "atoms around the guest (x y z from it, Å)": "Al 0.00 0.00 -1.83; Al 0.00 0.00 1.83; Ru -1.49 -1.49 0.00; Ru 1.49 1.49 0.00; Ru 1.49 -1.49 0.00; Ru -1.49 1.49 0.00; Al -2.99 0.00 1.53; Al 0.00 -2.99 1.53; Al 2.99 0.00 -1.53; Al 0.00 2.99 -1.53; Al 2.99 0.00 1.53; Al 0.00 2.99 1.53; Al -2.99 0.00 -1.53; Al 0.00 -2.99 -1.53"}}, "at the Al vacancy": {"lone vacancy's formation energy, eV": {"r²SCAN": 3.88, "r²SCAN+rVV10": 3.97, "PBEsol": 3.8, "RPBE": 3.55}, "solution energy, with the making of the vacancy, eV": {"from N₂ gas": {"static": {"r²SCAN": 3.79, "r²SCAN+rVV10": 3.78, "PBEsol": 3.58, "RPBE": 3.95}, "with zero-point energies": {"r²SCAN": 3.83, "r²SCAN+rVV10": 3.82, "PBEsol": 3.62, "RPBE": 3.99}}, "from NH₃, leaving H₂": {"static": {"r²SCAN": 4.78, "r²SCAN+rVV10": 4.78, "PBEsol": 4.81, "RPBE": 4.77}, "with zero-point energies": {"r²SCAN": 4.38, "r²SCAN+rVV10": 4.38, "PBEsol": 4.41, "RPBE": 4.38}}}, "binding energy, eV": {"static": {"r²SCAN": 0.54, "r²SCAN+rVV10": 0.51, "PBEsol": 0.61, "RPBE": 0.61}, "with zero-point energies": {"r²SCAN": 0.53, "r²SCAN+rVV10": 0.51, "PBEsol": 0.61, "RPBE": 0.6}}, "agreement": "r²SCAN, r²SCAN+rVV10, PBEsol and RPBE put the static binding energy from 0.51 to 0.61 eV, a spread of 19% of r²SCAN's value.", "log₁₀ of the vacancies per host atom that would trap half of the guests": {"100 °C": {"r²SCAN": -7.5, "r²SCAN+rVV10": -7.2, "PBEsol": -8.5, "RPBE": -8.5}, "400 °C": {"r²SCAN": -4.3, "r²SCAN+rVV10": -4.1, "PBEsol": -4.8, "RPBE": -4.8}, "800 °C": {"r²SCAN": -2.8, "r²SCAN+rVV10": -2.7, "PBEsol": -3.1, "RPBE": -3.1}}, "the lone vacancy, in r²SCAN": "Its lowest form found isn't the plain one. Site with no atom of its own within 0.7 Å: Ru (2.6 Å from the emptied site). An atom of Ru (0.3 Å from the emptied site) stands on a site of Al.", "in r²SCAN": {"form": "The guest lies 1.39 Å from the nearest site, which is one of Al. Site with no atom of its own within 0.7 Å: Ru (2.1 Å from the guest). An atom of Ru (1.8 Å from the guest) stands on a site of Al.", "guest's nearest atoms' distances, Å": {"Al": [1.82], "Ru": [1.84, 2.02, 2.05, 2.05]}, "guest's Bader charge, e": -1.31, "guest's Bader volume, Å³": 9.4, "quanta of the guest's vibrations, meV": [57, 65, 108], "relaxation volume, Å³": 8.3, "strain energy of the fixed cell, eV": 0.03, "atoms around the guest (x y z from it, Å)": "Al 0.05 0.05 -1.82; Ru 0.11 0.11 1.84; Ru -1.43 -1.43 0.10; Ru 1.47 -1.43 0.09; Ru -1.43 1.47 0.09; Al -2.98 0.01 -1.44; Al 0.01 -2.98 -1.44; Al 3.01 0.01 -1.44; Al 0.01 3.01 -1.44; Al -2.99 0.02 1.61; Al 0.02 -2.99 1.61; Al 3.01 0.00 1.60; Al 0.00 3.01 1.60"}}, "at the Ru vacancy": {"lone vacancy's formation energy, eV": {"r²SCAN": 1.81, "r²SCAN+rVV10": 1.9, "PBEsol": 1.77, "RPBE": 1.62}, "solution energy, with the making of the vacancy, eV": {"from N₂ gas": {"static": {"r²SCAN": 1.91, "r²SCAN+rVV10": 1.89, "PBEsol": 1.85, "RPBE": 2.27}, "with zero-point energies": {"r²SCAN": 1.95, "r²SCAN+rVV10": 1.93, "PBEsol": 1.89, "RPBE": 2.31}}, "from NH₃, leaving H₂": {"static": {"r²SCAN": 2.9, "r²SCAN+rVV10": 2.89, "PBEsol": 3.08, "RPBE": 3.09}, "with zero-point energies": {"r²SCAN": 2.5, "r²SCAN+rVV10": 2.48, "PBEsol": 2.68, "RPBE": 2.69}}}, "binding energy, eV": {"static": {"r²SCAN": 0.34, "r²SCAN+rVV10": 0.33, "PBEsol": 0.3, "RPBE": 0.36}, "with zero-point energies": {"r²SCAN": 0.34, "r²SCAN+rVV10": 0.33, "PBEsol": 0.3, "RPBE": 0.36}}, "agreement": "r²SCAN, r²SCAN+rVV10, PBEsol and RPBE put the static binding energy from 0.30 to 0.36 eV, a spread of 18% of r²SCAN's value.", "log₁₀ of the vacancies per host atom that would trap half of the guests": {"100 °C": {"r²SCAN": -5.5, "r²SCAN+rVV10": -5.3, "PBEsol": -5.0, "RPBE": -5.7}, "400 °C": {"r²SCAN": -3.5, "r²SCAN+rVV10": -3.4, "PBEsol": -3.2, "RPBE": -3.6}, "800 °C": {"r²SCAN": -2.5, "r²SCAN+rVV10": -2.4, "PBEsol": -2.3, "RPBE": -2.6}}, "in r²SCAN": {"form": "The guest lies 1.49 Å from the nearest site, which is one of Al. Site with no atom of its own within 0.7 Å: Ru (2.1 Å from the guest).", "guest's nearest atoms' distances, Å": {"Al": [1.81, 1.81], "Ru": [2.05, 2.07, 2.07]}, "guest's Bader charge, e": -1.67, "guest's Bader volume, Å³": 11.2, "quanta of the guest's vibrations, meV": [53, 69, 101], "relaxation volume, Å³": 5.5, "strain energy of the fixed cell, eV": 0.01, "atoms around the guest (x y z from it, Å)": "Al 0.05 -0.05 1.81; Al 0.05 -0.05 -1.81; Ru -1.45 1.45 0.00; Ru -1.44 -1.48 0.00; Ru 1.48 1.44 0.00; Al -2.96 -0.02 -1.54; Al -2.96 -0.02 1.54; Al 0.02 2.96 -1.54; Al 0.02 2.96 1.54; Al 0.02 -3.01 -1.53; Al 0.02 -3.01 1.53; Al 3.01 -0.02 -1.53; Al 3.01 -0.02 1.53"}}}, "run_times": ["a perfect crystal, relaxed in r²SCAN in VASP, 4 runs (1 to 2 atoms): 42 to 171 s each on 32 vCPUs (AMD EPYC, Intel Xeon).", "a perfect crystal, relaxed in PBEsol in VASP, 3 runs (1 to 2 atoms): 27 to 61 s each on 32 vCPUs (AMD EPYC).", "a perfect crystal, relaxed in RPBE in VASP, 3 runs (1 to 2 atoms): 25 to 104 s each on 32 vCPUs (AMD EPYC).", "a perfect crystal, relaxed in r²SCAN+rVV10 in VASP, 3 runs (1 to 2 atoms): 52 to 169 s each on 32 vCPUs (AMD EPYC, Intel Xeon).", "a reference gas, relaxed in r²SCAN in VASP, with its vibrations, 3 runs (2 to 4 atoms): 197 to 542 s each on 16 vCPUs (AMD EPYC).", "a reference gas, relaxed in PBEsol in VASP, with its vibrations, 3 runs (2 to 4 atoms): 131 to 211 s each on 16 vCPUs (AMD EPYC).", "a reference gas, relaxed in RPBE in VASP, with its vibrations, 3 runs (2 to 4 atoms): 90 to 210 s each on 16 vCPUs (AMD EPYC).", "a reference gas, relaxed in r²SCAN+rVV10 in VASP, with its vibrations, 3 runs (2 to 4 atoms): 550 to 1,448 s each on 16 vCPUs (AMD EPYC).", "single points in r²SCAN and r²SCAN+rVV10 in VASP, with Bader charges by critic2, and r²SCAN's levels on the fine mesh, 7 runs (107 to 109 atoms): 2,238 to 8,791 s each on 32 vCPUs (AMD EPYC, Intel Xeon).", "a PBEsol single point in VASP, on the coarse mesh, 7 runs (107 to 109 atoms): 600 to 1,058 s each on 16 vCPUs (AMD EPYC, Intel Xeon).", "a RPBE single point in VASP, on the coarse mesh, 7 runs (107 to 109 atoms): 603 to 1,095 s each on 16 vCPUs (AMD EPYC, Intel Xeon).", "a search for forms and paths with the learned potential PET-MAD-S 1.6, which only proposes structures (109 atoms): 743 s on 8 vCPUs (AMD EPYC).", "a search for forms and paths with the learned potential PET-OMat-S 1.0, which only proposes structures (109 atoms): 723 s on 8 vCPUs (AMD EPYC).", "the choice of the next runs, with any further paths from the learned potential PET-MAD-S 1.6, 3 runs: 1 to 3 s each on 4 vCPUs (AMD EPYC).", "a r²SCAN single point in VASP, to screen a proposed structure, 19 runs (107 to 109 atoms): 407 to 1,638 s each on 16 vCPUs (AMD EPYC, Intel Xeon).", "a r²SCAN relaxation in VASP, with the guest's force constants, 4 runs (108 to 109 atoms): 1,243 to 2,244 s each on 32 vCPUs (AMD EPYC).", "a r²SCAN search for a saddle in VASP, with the guest's force constants and a descent to its ends (109 atoms): 2,466 s on 32 vCPUs (AMD EPYC).", "PBEsol single points in VASP, with and without spin, 4 runs (108 to 109 atoms): 904 to 1,803 s each on 16 vCPUs (AMD EPYC, Intel Xeon).", "a search for single sites' forms with the learned potential PET-MAD-S 1.6, which only proposes structures, 2 runs (107 atoms): 273 to 316 s each on 4 vCPUs (AMD EPYC).", "a search for single sites' forms with the learned potential PET-OMat-S 1.0, which only proposes structures, 2 runs (107 atoms): 238 to 246 s each on 4 vCPUs (AMD EPYC).", "a r²SCAN relaxation in VASP, 2 runs (107 atoms): 880 to 1,251 s each on 32 vCPUs (AMD EPYC).", "a search for the guest's forms at a vacancy with the learned potential PET-MAD-S 1.6, which only proposes structures, 4 runs (108 atoms): 140 to 288 s each on 8 vCPUs (AMD EPYC, Intel Xeon).", "a search for the guest's forms at a vacancy with the learned potential PET-OMat-S 1.0, which only proposes structures, 2 runs (108 atoms): 136 to 154 s each on 8 vCPUs (AMD EPYC, Intel Xeon)."]}